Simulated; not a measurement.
{"capacitor": "A film of polar (Pca2₁) Hf₀.₅Zr₀.₅O₂ (001), 8 cation planes thick, at the polar bulk's lattice, between Ti-ended TiC(111) electrodes, polarised upwards, with one O moved from the film's outermost layer into the electrode at the top face", "model": "It's a periodic stack at 0 K, which starts as one domain with abrupt, coherent interfaces, though the search may move their outermost anions. One slab of the electrode joins the film's top to the next image's bottom, which shorts the capacitor. The cell's area is 79.2 Å², each plane has 6 of the film's cations, and the electrodes are strained onto it. The alloy is one ordered arrangement, with the same composition in every layer, so its gap can differ from a random alloy's. Unless a change is named, the film starts stoichiometric, with each face ending in half of a plane of O, one for each outermost cation. Polarisation is counted from the cubic fluorite's, with every O kept between its two planes of cations.", "method": "Plane-wave PAW DFT in VASP 6.6.1 at 520 eV, with 2 irreducible k-points, Gaussian smearing of 0.15 eV and no spin. For each face the learned potential PET-MAD proposed structures, from a basin-hopping search of the registry and the outermost atoms' places, at one orientation of the electrode. Where it found several low ones, they were ranked by three DFT steps each, in a film of 6 cation planes whose middle was held as in the bulk. The whole stack's atoms and its third cell vector were then relaxed in r²SCAN+rVV10, with PET-MAD proposing the steps. Every other method is a single point on that structure. In that relaxed stack PET-MAD tried 18 anions to take, 24 places for the atom and 99 starts in which it takes the site of one of the electrode's own non-metal atoms, which goes to the face. After three DFT steps its best starts had 0.14 eV, 0.00 eV and 0.21 eV over the one that was relaxed in r²SCAN+rVV10, as a neutral cell. The defect repeats every 79 Å² (1.3×10¹⁴ cm⁻²), with its nearest image 5.2 Å away. A defect can trade electrons with the electrodes, and a charged one is then a sheet of charge, which can cost more than a dilute one would. No atom enters or leaves the cell. Where atoms took each other's sites, the defect is given where it ended. The emptied site is carried with the cation planes beside it. The bands' shifts are those of the electrostatic potential at the cations. A barrier is the distance from the Fermi level to the film's band edge, extrapolated to its outermost cations along the straight line of the electrostatic potential at its middle's atoms, whose slope is the field. In a polar (001) fluorite that line is fitted with a tail from each face, which falls to 31% a plane, so its field is the one that the middle would have without the faces' distortions. r²SCAN+rVV10's edges are those of a crystal that repeats the film's middle, on a Γ-centred mesh and without spin–orbit coupling. A layer's offset is null where it lacks a fifth or more of the bulk's anions. The outermost layer has the O on both sides of the outermost cations.", "known_errors": "Against measurements of which electrode takes more oxygen from Hf₀.₅Zr₀.₅O₂, three of four pairs are in the right order, which just misses our mark. TiN rightly comes before RuO₂, Mo and Pt, but W wrongly comes after Pt, by 0.3 eV (9%). Faces of nearly the same energy can have very different barriers, and the search can miss a lower one. Between HfO₂, Hf₀.₅Zr₀.₅O₂ and ZrO₂ on one electrode, beyond the usual shift between those films, 30% of the barriers differed by over 0.25 eV (14% of their mean), and the worst by 2.5 eV, which can reverse the change on switching. So such a difference may come from the face that was found, and not from the film or electrode.", "numerical_checks": "The relaxation took 11 DFT points, and left a largest force of 0.020 eV/Å. A single point with spin ended with moments of up to 0.14 µB, on Zr, and an energy 0.009 eV a cell lower.", "doubts": ["Some of these results are doubtful; see the notes after them."], "the_film's_bulk": {"lattice": "stress-free", "atoms_in_its_cell": 12, "that_cell's_r²SCAN+rVV10_edges_A": [5.245, 5.035, 5.057], "angles_deg": [90.0, 90.0, 90.0], "gaps_eV": {"r²SCAN+rVV10": 4.59, "PBEsol": 4.03, "LDA": 3.97, "RPBE": 4.14, "TASK": 5.33, "HSE06": 5.75}, "the_polar_phase's_r²SCAN+rVV10_polarisation_across_the_film_uC_per_cm2": 54.7, "its_PBEsol_optical_permittivity": 5.22}, "the_electrodes": {"crystal": "rock-salt TiC", "face": "Ti-ended TiC(111)", "r²SCAN+rVV10_bulk_a_b_c_A": [4.319, 4.319, 4.319], "principal_strains_to_fit_the_film_percent": [-0.8, -1.1], "atomic_planes": 7, "atoms_in_its_first_plane": {"Ti": 10}}, "an_exchange_of_atoms": "The moved O has taken the site of one of the electrode's C, which ended 4.5 Å from the emptied site, at a height of 18.6 Å. So the energy is that of this exchange, which can be several eV under that of a vacancy and an interstitial.", "energy_to_make_it_eV": {"r²SCAN+rVV10": 0.4, "PBEsol": 0.4, "LDA": 0.51, "RPBE": 0.17, "the_methods_agree_in_sign": "yes", "PBEsol_on_a_finer_k-mesh": 0.39, "r²SCAN+rVV10_with_spin": 0.41}, "without_the_defect": {"outcome": "It stays polar, with 92% of the bulk's polarisation across its middle, though at a face it became distorted.", "r²SCAN+rVV10_barriers_at_the_bottom_and_top_eV": {"for_electrons": [0.82, 0.35], "for_holes": [3.76, 4.23]}, "r²SCAN+rVV10_upward_field_MV_per_cm": -2.7}, "r²SCAN+rVV10_surroundings": {"the_emptied_site": {"height_above_the_bottom_cation_plane_A": 16.52, "its_nearest_atoms_before_A": "Zr 2.09; Hf 2.16; Zr 2.19; Hf 2.21; O 2.49; O 2.53; O 2.66; O 2.81", "and_after_A": "Zr 1.96; Hf 2.18; Zr 2.22; Hf 2.32; O 2.41; O 2.43; O 2.56; O 2.78"}, "the_moved_or_added_atom": {"height_above_the_bottom_cation_plane_A": 21.25, "its_nearest_atoms_A": "Ti 2.05; Ti 2.09; Ti 2.20; Ti 2.21; Ti 2.23; Ti 2.25; C 2.99; C 2.99", "Bader_charge_e": -1.42, "depth_past_the_electrode's_first_plane_of_metal_A": 1.11}, "electrons_that_the_electrode's_own_atoms_gain_at_the_bottom_and_top_by_Bader": [0.08, -0.34], "cation_planes_from_the_bottom": {"height_A": [0.0, 2.49, 5.03, 7.56, 10.09, 12.63, 15.15, 17.45], "cations'_offset_above_their_layer's_anions_A": [null, 0.27, 0.27, 0.28, 0.27, 0.27, 0.22, null], "that_offset_in_the_bulk_A": [0.29, 0.29, 0.29, 0.29, 0.29, 0.29, 0.29, 0.29], "states_at_the_Fermi_level_per_eV_and_cation": [0.16, 0.011, 0.0013, 0.00032, 0.001, 0.0084, 0.063, 0.26], "cations'_mean_Bader_charge_e": [2.2, 2.67, 2.67, 2.67, 2.67, 2.64, 2.45, 1.96], "that_offset_without_the_defect_A": [null, 0.26, 0.26, 0.27, 0.27, 0.26, 0.18, null], "the_defect's_shift_of_the_bands_against_the_Fermi_level_eV": [0.02, 0.05, 0.07, 0.09, 0.12, 0.15, 0.28, 0.21]}}, "r²SCAN+rVV10_structure": {"formula": "O96Hf24Zr24Ti40C30", "cell_A": [[5.245, 0.0, 0.0], [0.005, 15.105, 0.0], [-1.702, 4.299, 30.227]], "only_these_atoms_are_printed": "those within 4.5 Å of the defect", "the_emptied_site_x_y_z_A": [3.75, 6.38, 16.52], "atoms_x_y_z_A": "Zr 2.79 4.96 12.73; O 1.85 6.70 13.17; O 4.45 6.16 13.56; O 3.88 8.70 13.73; O 1.17 4.01 13.86; O 3.95 3.52 13.93; Zr 2.58 7.45 14.98; Hf 5.14 9.94 15.02; Zr 2.43 2.78 15.15; Hf 4.84 5.01 15.22; O 0.90 6.39 16.06; O 3.87 8.76 16.14; O 1.30 8.73 16.17; O 1.03 3.78 16.38; O 3.74 3.82 16.62; Zr 2.29 5.27 17.20; Hf 5.10 2.37 17.47; Zr 2.47 10.00 17.47; Hf 5.15 7.94 17.52; C 0.58 9.83 18.60; O 3.34 8.21 18.74; O 0.78 6.60 18.81; O 0.57 3.64 18.92; O 3.22 5.21 18.99; Ti 4.22 9.75 20.01; Ti 1.51 8.33 20.03; Ti 1.44 11.23 20.07; Ti 4.06 12.77 20.16; Ti 4.06 6.74 20.17; Ti 1.48 5.24 20.21; C 2.33 12.76 21.20; C 4.99 8.26 21.22; C 4.95 11.25 21.24; O 2.34 9.75 21.25; C 2.36 6.76 21.27; Ti 0.59 12.75 22.55; Ti 3.23 11.27 22.56; Ti 0.57 9.75 22.57; Ti 0.62 6.75 22.57; Ti 3.25 8.22 22.59; C 1.49 11.25 23.76; C 4.09 12.76 23.76; C 4.11 9.75 23.77; C 1.49 8.25 23.78; C 4.10 6.75 23.80; Ti 2.37 9.75 25.00"}, "notes_on_the_results": {"doubts": ["Atoms near the defect ended up to 3.2 Å from their sites, so the energy includes their moving, and it may be spread over several sites."]}, "run_times": ["r²SCAN+rVV10 relaxation of the film's bulk crystal in VASP (12 atoms): 974 s on 32 vCPUs (AMD EPYC).", "r²SCAN+rVV10, PBEsol, LDA, RPBE, TASK band edges of the film's bulk crystal in VASP (12 atoms): 110 s on 32 vCPUs (AMD EPYC).", "HSE06 band edges of the film's bulk crystal in VASP (12 atoms): 2,856 s on 32 vCPUs (AMD EPYC).", "r²SCAN+rVV10 Berry phases and PBEsol optical permittivity of the film's bulk crystal in VASP (12 atoms): 1,084 s on 32 vCPUs (AMD EPYC).", "r²SCAN+rVV10 relaxation of an electrode's bulk crystal in VASP (8 atoms): 642 s on 16 vCPUs (AMD EPYC).", "search for an interface's structure with the learned potential PET-MAD, 2 runs (142 atoms): 622 to 967 s each on 32 vCPUs (AMD EPYC, Intel Xeon).", "first relaxation of a capacitor with the learned potential PET-MAD, 8 runs (178 to 214 atoms): 17 to 24 s each on 8 vCPUs (AMD EPYC, Intel Xeon).", "r²SCAN+rVV10 relaxation of a capacitor in VASP, with steps from PET-MAD, 12 runs (178 to 214 atoms): 2,752 to 10,623 s each on 32 vCPUs (AMD EPYC, Intel Xeon).", "search for a defect's site with the learned potential PET-MAD, 2 runs (214 atoms): 301 to 349 s each on 32 vCPUs (Intel Xeon).", "r²SCAN+rVV10 single point of a capacitor in VASP, with Bader charges by critic2, 2 runs (214 atoms): 2,210 to 2,709 s each on 32 vCPUs (AMD EPYC).", "PBEsol, LDA, RPBE single points of a capacitor in VASP, 2 runs (214 atoms): 3,508 to 4,768 s each on 32 vCPUs (AMD EPYC).", "PBEsol single point of a capacitor in VASP, 2 runs (214 atoms): 3,324 to 3,372 s each on 32 vCPUs (AMD EPYC, Intel Xeon).", "r²SCAN+rVV10 single point of a capacitor with spin in VASP, 2 runs (214 atoms): 4,060 to 6,323 s each on 32 vCPUs (AMD EPYC).", "TASK single point of a capacitor in VASP (214 atoms): 3,528 s on 32 vCPUs (AMD EPYC).", "r²SCAN+rVV10 band edges and Berry phase of a crystal that repeats the film's middle in VASP (12 atoms): 107 s on 32 vCPUs (AMD EPYC)."]}